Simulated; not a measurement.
{"subject": "Diffusion of Se along the coincidence interface of Rh(111) with Al-terminated α-Al2O3(0001)", "series": ["Solutes and the host's own atoms diffusing along the coincidence interface of Rh(111) with Al-terminated α-Al2O3(0001), in which the moving element changes", "Diffusion of Se along interfaces of Rh (fcc), in which the liner or cap changes"], "method": "Plane-wave PAW r²SCAN, at a cutoff of 540 eV, with no spin–orbit coupling, zero-point energy, tunnelling or entropy. The periodic cell has 164 sites and one defect, 9.3 Å from its images. Its size is fixed, as are the atoms at its second interface, 15.2 Å away through the Rh and 9.7 Å on the other side. The perfect crystal's cell has 108 sites, and meshes that are about as dense. A learned potential proposed the defect's forms and the hops between them, some of several atoms at once, from 4.5 Å into the Rh, where heights are negative, to 1.0 Å beyond the interface. The guest wasn't tried on the sites of the Al2O3 or inside that, where it may lie lower. An optimiser of ours then relaxed on r²SCAN's forces the forms that might be lowest, and the forms and saddles of the lowest routes, aiming at 0.03 eV/Å, on 6 k-points and with a Gaussian smearing of 0.25 eV. Those runs had no spin. Hops in which atoms pass from site to site in a ring round the cell were left out. Each relaxed hop was traced from end to end, in steps that move no atom by more than about 1 Å, so a short one may have no points but its ends and its top. No frequencies were calculated. Each energy is a single point on 33 k-points, with a search for lower electronic states, extrapolated from a smearing of 0.15 eV. There the program solves a few k-points and interpolates to the rest, and the search's trials take a coarser mesh. The other methods are such single points on r²SCAN's deciding structures, on 33 k-points, scaled to their own volume of Rh: PBEsol (510 eV, lengths × 0.9943) and RPBE (510 eV, lengths × 1.0142). Lengths, charges and moments are r²SCAN's. A route is a chain of hops that carries Se on without end, at least partly along the named direction, and its migration barrier is its highest point over that defect's lowest form. A guest and its vacancy or extra atom travel together, within about half the cell's width, so routes on which they part are left out. Each activation energy counts from the lowest state in its own cell, so where the interface binds the mover it can have a higher one than the crystal and still carry more. An activation energy adds the cost of forming that defect from the lowest state of Se in the same cell, with the host's atoms taken from or given to the perfect crystal.", "known_errors": "In random cases without a gap, a second search, twice as hard and on another potential, changed the easiest direction's value by 0.03 eV on average (2% of the mean value), and by over 0.1 eV in 4 of 32, and the other direction's by 0.02 eV on average (1% of the mean value), and by over 0.1 eV in 3 of 32. In tests, mostly of metals' grain boundaries, a new search in a cell of about twice the area changed the easiest direction's value by 0.15 eV on average (8% of the mean value), and by over 0.1 eV in 7 of 12, and the other direction's by 0.13 eV on average (6% of the mean value), and by over 0.1 eV in 3 of 11. One ordered boundary or interface at 0 K isn't a real one, which is more disordered and has many routes.", "lab_check": "This sort missed its lab check, of activation energies along wires' interfaces. Differences between liners or caps were off by 0.39 eV, or 128% of their measured size. Real liners and caps are often amorphous, and ours are crystals.", "clean_interface": {"method": "r²SCAN", "surface_cells_of_wire_and_partner": [3, 1], "angle_between_their_shortest_lattice_vectors_deg": 30.0, "wire_strain_percent": 0, "partner_principal_strains_percent": [-2.2, -2.2], "wire_thickness_A": 15.2, "partner_thickness_A": 9.7, "wire_atoms_in_a_full_layer": 12, "wire_atoms_added_at_the_interface": 0, "wires_outer_layers": [{"atoms": 12, "spacing_from_the_partners_first_layer_A": 1.94}], "pairs_across_the_interface": {"Rh-Al": {"shortest_A": 2.54, "within_3.16_A": {"pairs_per_nm2": 16.0, "mean_A": 2.54}}, "Rh-O": {"shortest_A": 2.33, "within_2.5_A": {"pairs_per_nm2": 16.0, "mean_A": 2.33}}}, "work_of_separation_J_m2": 1.43, "work_of_parting_one_layer_within_the_wire_J_m2": 4.7, "found_by": "learned potentials' searches over translations and the number of the wire's atoms, with the lowest forms relaxed in r²SCAN. The orientation and termination were chosen, and the interface was kept sharp.", "works_between_the_materials": "They're of this form in a slab with the oxide's far face bare, since a second interface raises them."}, "in_the_perfect_crystal": [{"defect": "Se on a site", "searched": {"PET-MAD": {"starts": 5, "forms": 1}, "r²SCAN": {"forms": 1}}, "forms": [{"form": "A", "Se": {"neighbours_A": {"Rh": [2.7, 2.7, 2.7, 2.71, 2.71, 2.71, 2.72, 2.72, 2.72, 2.72, 2.73, 2.73]}, "next_atom_beyond_those_A": 3.78, "Voronoi_volume_A3": 14.1, "from_the_nearest_Rh_site_A": 0.02, "Bader_charge_e": -0.11}, "over_the_lowest_form_eV": {"r²SCAN": 0.0}}], "lowest_form_over_the_lowest_state_of_Se_here_eV": {"r²SCAN": 0.0, "PBEsol": 0.0, "RPBE": 0.0}}, {"defect": "Se in place of Rh, with one Rh vacancy", "searched": {"PET-MAD": {"starts": 20, "forms": 4, "paths": 8}, "r²SCAN": {"forms": 1, "paths": 2}}, "forms": [{"form": "A", "Se": {"neighbours_A": {"Rh": [2.5, 2.5, 2.5, 2.5, 2.75, 2.76, 2.94, 2.95, 2.95, 2.95, 3.15]}, "next_atom_beyond_those_A": 3.48, "Voronoi_volume_A3": 15.9, "from_the_nearest_Rh_site_A": 0.45, "Bader_charge_e": -0.1}, "emptiest_Rh_site_before_it_was_emptied": {"neighbours_A": {"Rh": [2.69, 2.69, 2.69, 2.69, 2.69, 2.69, 2.69, 2.69, 2.69, 2.69, 2.69, 2.69]}, "next_atom_beyond_those_A": 3.8, "Voronoi_volume_A3": 13.7}, "nearest_atom_to_that_site_now_A": 2.24, "Se_to_that_A": 2.24, "over_the_lowest_form_eV": {"r²SCAN": 0.0}}], "lowest_form_over_the_lowest_state_of_Se_here_eV": {"r²SCAN": 1.18, "PBEsol": 1.47, "RPBE": 1.15}, "main_hops": [{"hop": 1, "between_forms": ["A", "A"], "atoms_that_move_A": [["Se", 1.79]], "Se_at_the_top": {"neighbours_A": {"Rh": [2.37, 2.37, 2.37, 2.37]}, "next_atom_beyond_those_A": 3.01, "Voronoi_volume_A3": 17.0, "Bader_charge_e": -0.03}, "top_over_its_two_ends_eV": {"r²SCAN": [0.27, 0.27]}, "top_over_the_lowest_form_eV": {"r²SCAN": 0.27}}, {"hop": 2, "between_forms": ["A", "A"], "atoms_that_move_A": [["Rh", 2.66]], "Rh_at_the_top": {"neighbours_A": {"Se": [2.34], "Rh": [2.49, 2.49, 2.66, 2.73, 2.74]}, "next_atom_beyond_those_A": 3.24, "Voronoi_volume_A3": 17.4, "Bader_charge_e": 0.07}, "top_over_its_two_ends_eV": {"r²SCAN": [1.44, 1.44]}, "top_over_the_lowest_form_eV": {"r²SCAN": 1.44}}], "lowest_route_in_any_direction": {"hops_in_a_repeat": 4, "repeat_A": 2.69, "highest_hop": 2, "migration_barrier_eV": {"r²SCAN": 1.44, "PBEsol": 1.56, "RPBE": 1.34}}}, {"defect": "Se as an interstitial, or on a site beside an interstitial Rh atom", "not_calculated": "The learned potential put this defect's forms, and any routes that it found, over 1 eV above another's."}], "at_the_interface": [{"defect": "Se on a site", "searched": {"PET-MAD": {"starts": 20, "forms": 4}, "r²SCAN": {"forms": 1}}, "forms": [{"form": "A", "Se": {"height_A": -1.26, "neighbours_A": {"Rh": [2.46, 2.47, 2.56, 2.56, 2.57, 2.66, 2.66, 2.96, 2.97], "O": [2.75], "Al": [2.82]}, "next_atom_beyond_those_A": 3.49, "Voronoi_volume_A3": 14.0, "from_the_nearest_Rh_site_A": 0.3, "Bader_charge_e": -0.15, "moment_muB": -0.0}, "over_the_lowest_form_eV": {"r²SCAN": 0.0}}], "lowest_form_over_the_lowest_state_of_Se_here_eV": {"r²SCAN": 0.0, "PBEsol": 0.0, "RPBE": 0.0}}, {"defect": "Se in place of Rh, with one Rh vacancy", "searched": {"PET-MAD": {"starts": 82, "forms": 51, "paths": 97}, "r²SCAN": {"forms": 6, "paths": 7, "further_tops_looked_at": 2}}, "forms": [{"form": "A", "Se": {"height_A": -1.24, "neighbours_A": {"Rh": [2.41, 2.5, 2.54, 2.56, 2.68, 2.77, 2.77, 3.01], "O": [2.76], "Al": [2.79]}, "next_atom_beyond_those_A": 3.52, "Voronoi_volume_A3": 15.3, "from_the_nearest_Rh_site_A": 0.33, "Bader_charge_e": -0.17, "moment_muB": -0.0}, "emptiest_Rh_site_before_it_was_emptied": {"height_A": -0.97, "neighbours_A": {"O": [2.33], "Al": [2.54], "Rh": [2.61, 2.61, 2.62, 2.62, 2.66, 2.67, 2.71, 2.84, 2.84]}, "next_atom_beyond_those_A": 3.47, "Voronoi_volume_A3": 13.5}, "nearest_atom_to_that_site_now_A": 2.37, "Se_to_that_A": 2.47, "over_the_lowest_form_eV": {"r²SCAN": 0.0}}, {"form": "B", "Se": {"height_A": -1.25, "neighbours_A": {"Rh": [2.42, 2.49, 2.53, 2.56, 2.68, 2.77, 2.77, 3.0], "O": [2.75], "Al": [2.79]}, "next_atom_beyond_those_A": 3.52, "Voronoi_volume_A3": 15.2, "from_the_nearest_Rh_site_A": 0.33, "Bader_charge_e": -0.17, "moment_muB": 0.0}, "emptiest_Rh_site_before_it_was_emptied": {"height_A": -0.97, "neighbours_A": {"O": [2.33], "Al": [2.54], "Rh": [2.61, 2.61, 2.62, 2.62, 2.66, 2.67, 2.71, 2.84, 2.84]}, "next_atom_beyond_those_A": 3.47, "Voronoi_volume_A3": 13.5}, "nearest_atom_to_that_site_now_A": 2.38, "Se_to_that_A": 2.46, "over_the_lowest_form_eV": {"r²SCAN": 0.03}}, {"form": "C", "Se": {"height_A": -1.24, "neighbours_A": {"Rh": [2.39, 2.47, 2.49, 2.55, 2.66, 2.74], "O": [2.75], "Al": [2.89]}, "next_atom_beyond_those_A": 3.05, "Voronoi_volume_A3": 15.6, "from_the_nearest_Rh_site_A": 0.38, "Bader_charge_e": -0.13, "moment_muB": -0.0}, "emptiest_Rh_site_before_it_was_emptied": {"height_A": -0.97, "neighbours_A": {"O": [2.33], "Al": [2.54], "Rh": [2.61, 2.61, 2.62, 2.62, 2.66, 2.67, 2.71, 2.84, 2.84]}, "next_atom_beyond_those_A": 3.47, "Voronoi_volume_A3": 13.5}, "nearest_atom_to_that_site_now_A": 2.38, "Se_to_that_A": 2.38, "over_the_lowest_form_eV": {"r²SCAN": 0.04}}, {"form": "D", "Se": {"height_A": -1.24, "neighbours_A": {"Rh": [2.4, 2.46, 2.48, 2.54, 2.67, 2.74], "O": [2.75], "Al": [2.9]}, "next_atom_beyond_those_A": 3.06, "Voronoi_volume_A3": 15.5, "from_the_nearest_Rh_site_A": 0.38, "Bader_charge_e": -0.12, "moment_muB": 0.0}, "emptiest_Rh_site_before_it_was_emptied": {"height_A": -0.97, "neighbours_A": {"O": [2.33], "Al": [2.54], "Rh": [2.61, 2.61, 2.62, 2.62, 2.66, 2.67, 2.71, 2.84, 2.84]}, "next_atom_beyond_those_A": 3.47, "Voronoi_volume_A3": 13.5}, "nearest_atom_to_that_site_now_A": 2.37, "Se_to_that_A": 2.37, "over_the_lowest_form_eV": {"r²SCAN": 0.05}}, {"form": "E", "Se": {"height_A": -1.26, "neighbours_A": {"Rh": [2.45, 2.5, 2.54, 2.56, 2.72, 2.73, 2.74, 2.78], "Al": [2.68], "O": [2.76]}, "next_atom_beyond_those_A": 3.58, "Voronoi_volume_A3": 14.6, "from_the_nearest_Rh_site_A": 0.32, "Bader_charge_e": -0.26, "moment_muB": -0.0}, "emptiest_Rh_site_before_it_was_emptied": {"height_A": -0.97, "neighbours_A": {"O": [2.33], "Al": [2.54], "Rh": [2.61, 2.61, 2.62, 2.62, 2.66, 2.67, 2.71, 2.84, 2.84]}, "next_atom_beyond_those_A": 3.47, "Voronoi_volume_A3": 13.5}, "nearest_atom_to_that_site_now_A": 2.39, "Se_to_that_A": 2.71, "over_the_lowest_form_eV": {"r²SCAN": 0.29}}, {"form": "F", "Se": {"height_A": -1.26, "neighbours_A": {"Rh": [2.45, 2.51, 2.53, 2.56, 2.72, 2.73, 2.75, 2.78], "Al": [2.68], "O": [2.76]}, "next_atom_beyond_those_A": 3.57, "Voronoi_volume_A3": 14.6, "from_the_nearest_Rh_site_A": 0.32, "Bader_charge_e": -0.26, "moment_muB": -0.0}, "emptiest_Rh_site_before_it_was_emptied": {"height_A": -0.97, "neighbours_A": {"O": [2.33], "Al": [2.54], "Rh": [2.61, 2.61, 2.62, 2.62, 2.66, 2.67, 2.71, 2.84, 2.84]}, "next_atom_beyond_those_A": 3.47, "Voronoi_volume_A3": 13.5}, "nearest_atom_to_that_site_now_A": 2.39, "Se_to_that_A": 2.71, "over_the_lowest_form_eV": {"r²SCAN": 0.29}}], "lowest_form_over_the_lowest_state_of_Se_here_eV": {"r²SCAN": 0.38, "PBEsol": 0.45, "RPBE": 0.3}, "main_hops": [{"hop": 1, "between_forms": ["F", "E"], "atoms_that_move_A": [["Se", 2.56]], "Se_at_the_top": {"height_A": -1.28, "neighbours_A": {"Rh": [2.27, 2.32, 2.55, 2.7, 2.7], "Al": [2.49]}, "next_atom_beyond_those_A": 3.08, "Voronoi_volume_A3": 16.7, "Bader_charge_e": -0.32, "moment_muB": 0.0}, "top_over_its_two_ends_eV": {"r²SCAN": [0.82, 0.82]}, "top_over_the_lowest_form_eV": {"r²SCAN": 1.12}}, {"hop": 2, "between_forms": ["B", "D"], "atoms_that_move_A": [["Rh", 2.51]], "Rh_at_the_top": {"height_A": -0.84, "neighbours_A": {"Se": [2.38], "Rh": [2.5, 2.56], "O": [2.55, 2.59], "Al": [2.71]}, "next_atom_beyond_those_A": 3.06, "Voronoi_volume_A3": 17.0, "Bader_charge_e": 0.19, "moment_muB": 0.81}, "top_over_its_two_ends_eV": {"r²SCAN": [1.32, 1.3]}, "top_over_the_lowest_form_eV": {"r²SCAN": 1.36}}, {"hop": 3, "between_forms": ["B", "F"], "atoms_that_move_A": [["Rh", 2.52]], "Rh_at_the_top": {"height_A": -0.93, "neighbours_A": {"Se": [2.35], "Rh": [2.55, 2.56, 2.8, 2.91], "Al": [2.57], "O": [2.64, 2.74]}, "next_atom_beyond_those_A": 3.19, "Voronoi_volume_A3": 16.6, "Bader_charge_e": -0.02, "moment_muB": 0.24}, "top_over_its_two_ends_eV": {"r²SCAN": [1.34, 1.08]}, "top_over_the_lowest_form_eV": {"r²SCAN": 1.37}}, {"hop": 4, "between_forms": ["A", "C"], "atoms_that_move_A": [["Rh", 2.53]], "Rh_at_the_top": {"height_A": -0.87, "neighbours_A": {"Se": [2.38], "Rh": [2.48, 2.56], "O": [2.62, 2.66], "Al": [2.72]}, "next_atom_beyond_those_A": 3.03, "Voronoi_volume_A3": 17.1, "Bader_charge_e": 0.14, "moment_muB": 0.67}, "top_over_its_two_ends_eV": {"r²SCAN": [1.44, 1.4]}, "top_over_the_lowest_form_eV": {"r²SCAN": 1.44}}], "lowest_route_along_[-101]": {"hops_in_a_repeat": 10, "repeat_A": {"[-101]": 4.03, "[1-21]": 2.32}, "highest_hop": 4, "migration_barrier_eV": {"r²SCAN": 1.44, "PBEsol": 1.53, "RPBE": 1.35}}, "lowest_route_along_[1-21]": {"hops_in_a_repeat": 10, "repeat_A": {"[-101]": 4.03, "[1-21]": 2.32}, "highest_hop": 4, "migration_barrier_eV": {"r²SCAN": 1.44, "PBEsol": 1.53, "RPBE": 1.35}}}, {"defect": "Se as an interstitial, or on a site beside an interstitial Rh atom", "not_calculated": "The learned potential put this defect's forms, and any routes that it found, over 1 eV above another's."}], "result": {"in the perfect crystal": {"carried_in_r²SCAN_by": "Se in place of Rh, with one Rh vacancy", "activation_energy_eV": {"r²SCAN": 2.62, "PBEsol": 3.03, "RPBE": 2.49}}, "along [-101]": {"carried_in_r²SCAN_by": "Se in place of Rh, with one Rh vacancy", "activation_energy_eV": {"r²SCAN": 1.81, "PBEsol": 1.98, "RPBE": 1.65}}, "along [1-21]": {"carried_in_r²SCAN_by": "Se in place of Rh, with one Rh vacancy", "activation_energy_eV": {"r²SCAN": 1.81, "PBEsol": 1.98, "RPBE": 1.65}}, "segregation_energy_eV_negative_if_bound": {"r²SCAN": -0.94, "PBEsol": -0.94, "RPBE": -0.93}, "easiest_top_over_the_lowest_state_in_the_perfect_crystal_eV": {"r²SCAN": 0.88, "PBEsol": 1.04, "RPBE": 0.71}, "easiest_direction_less_the_perfect_crystal_eV": {"r²SCAN": -0.81, "PBEsol": -1.04, "RPBE": -0.84}, "agreement": "The methods agree on the sign. In r²SCAN, PBEsol and RPBE the activation energy is lower along the interface. They span 0.23 eV, or 22% of the largest.", "with_the_segregation_energy_counted": {"about": "That difference plus the segregation energy is the change in the activation energy of the flux of Se, while it's dilute and in equilibrium with the perfect crystal. A strongly bound one soon fills its sites, and then gains less.", "easiest_direction_less_the_perfect_crystal_eV": {"r²SCAN": -1.75, "PBEsol": -1.99, "RPBE": -1.77}, "agreement": "The methods agree on the sign. In r²SCAN, PBEsol and RPBE that flux has a lower activation energy along the interface. They span 0.24 eV, or 12% of the largest."}, "log10_rates": {"about": "The common logarithm of (kT/h) exp(−E/kT), per second, with that activation energy as E. The prefactor is assumed, and entropies and correlation are left out, so it may be off by a few powers of ten.", "at_100_C": {"easiest direction": {"r²SCAN": -11.6, "PBEsol": -13.9, "RPBE": -9.4, "spread": 4.5}, "perfect crystal": {"r²SCAN": -22.5, "PBEsol": -28.0, "RPBE": -20.7, "spread": 7.3}}, "at_400_C": {"easiest direction": {"r²SCAN": -0.4, "PBEsol": -1.7, "RPBE": 0.8, "spread": 2.5}, "perfect crystal": {"r²SCAN": -6.5, "PBEsol": -9.5, "RPBE": -5.5, "spread": 4.0}}}}, "structures": {"of": "Se in place of Rh, with one Rh vacancy, at the interface, relaxed in r²SCAN", "cell_A": [[8.0621, 4.6546, 0.0], [-8.0621, 4.6546, 0.0], [0.0, 0.0, 24.9]], "interface_at_z_A": 12.45, "symbols": "O O O Al O O O Al O O O Al O O O Al Rh Rh Rh Rh Rh Rh Rh Rh Rh Rh Rh Rh Al O O O Al Al O O O Al Al O O O Al Al Al O O O Al Al O O O Al Al O O O Al Al Al O O O Al Al O O O Al Al O O O Al Al Al O O O Al Al O O O Al Al O O O Al Al Rh Rh Rh Rh Rh Rh Rh Rh Rh Rh Rh Rh Rh Rh Rh Rh Rh Rh Rh Rh Rh Rh Rh Rh Rh Rh Rh Rh Rh Rh Rh Rh Rh Rh Rh Rh Rh Rh Rh Rh Rh Rh Rh Rh Rh Rh Rh Rh Rh Rh Rh Rh Rh Rh Rh Rh Rh Rh Rh Rh Rh Rh Rh Rh Rh Rh Rh Rh Rh Rh Se", "lowest_form_A": [[1.31, 0.84, 20.36], [2.65, 3.04, 20.36], [0.08, 3.1, 20.36], [-1.34, 2.33, 20.96], [-2.72, 3.17, 20.36], [-1.38, 5.37, 20.36], [-3.95, 5.43, 20.36], [-5.37, 4.66, 20.96], [5.34, 3.17, 20.36], [6.68, 5.37, 20.36], [4.11, 5.43, 20.36], [2.69, 4.66, 20.96], [1.31, 5.5, 20.36], [2.65, 7.69, 20.36], [0.08, 7.76, 20.36], [-1.34, 6.98, 20.96], [1.34, 3.87, 23.28], [0.01, 1.55, 23.28], [2.69, 1.56, 23.28], [-2.7, 6.2, 23.28], [-4.02, 3.88, 23.28], [-1.34, 3.89, 23.28], [5.37, 6.2, 23.28], [4.04, 3.88, 23.28], [6.72, 3.89, 23.28], [1.34, 8.53, 23.28], [0.01, 6.2, 23.28], [2.69, 6.22, 23.28], [-0.01, 0.01, 13.45], [1.38, 3.81, 13.78], [0.01, 1.68, 13.81], [2.56, 1.52, 13.8], [-1.36, 2.33, 14.83], [1.32, 2.33, 15.04], [-1.33, 0.86, 16.01], [-0.08, 3.04, 16.0], [-2.61, 3.06, 16.03], [0.0, -0.01, 16.92], [-1.34, 2.32, 17.41], [0.02, 1.44, 18.2], [2.77, 1.62, 18.18], [1.25, 3.92, 18.18], [1.34, 2.33, 19.24], [0.0, 0.0, 19.49], [-3.99, 2.31, 13.46], [-2.6, 6.11, 13.79], [-4.01, 3.99, 13.78], [-1.5, 3.83, 13.88], [-5.38, 4.65, 14.78], [-2.67, 4.64, 15.06], [-5.37, 3.19, 15.96], [-4.12, 5.38, 15.96], [-6.64, 5.37, 15.96], [-4.04, 2.32, 16.92], [-5.38, 4.65, 17.39], [-4.02, 3.77, 18.19], [-1.26, 3.95, 18.2], [-2.8, 6.24, 18.18], [-2.69, 4.65, 19.24], [-4.03, 2.33, 19.5], [4.03, 2.32, 13.42], [5.43, 6.1, 13.96], [4.05, 3.99, 13.8], [6.59, 3.84, 13.8], [2.66, 4.65, 14.77], [5.36, 4.66, 15.08], [2.68, 3.19, 15.95], [3.91, 5.37, 16.0], [1.41, 5.37, 15.96], [4.02, 2.32, 16.91], [2.69, 4.66, 17.39], [4.05, 3.77, 18.18], [6.8, 3.94, 18.18], [5.27, 6.24, 18.2], [5.38, 4.65, 19.24], [4.03, 2.33, 19.49], [-0.11, 4.6, 13.31], [1.42, 8.44, 13.8], [0.02, 6.28, 13.78], [2.58, 6.18, 13.79], [-1.34, 6.97, 14.78], [1.34, 6.97, 15.03], [-1.34, 5.54, 15.99], [-0.09, 7.71, 15.95], [-2.62, 7.7, 15.97], [-0.0, 4.65, 16.91], [-1.35, 6.97, 17.39], [0.02, 6.1, 18.18], [2.76, 6.28, 18.19], [1.24, 8.57, 18.18], [1.34, 6.98, 19.24], [0.0, 4.66, 19.49], [-1.34, 0.8, 0.54], [-2.67, 3.1, 0.54], [-0.01, 3.1, 0.54], [0.01, 0.01, 2.72], [-1.34, 2.34, 2.73], [1.35, 2.34, 2.71], [-2.68, 1.57, 4.92], [0.01, 1.57, 4.92], [2.7, 1.56, 4.93], [-1.33, 0.79, 7.1], [-2.68, 3.13, 7.12], [0.03, 3.13, 7.1], [0.02, 0.02, 9.33], [-1.3, 2.39, 9.25], [1.35, 2.36, 9.31], [-0.01, 1.68, 11.5], [2.63, 1.52, 11.49], [-5.37, 3.12, 0.54], [-6.71, 5.43, 0.54], [-4.04, 5.43, 0.54], [-4.02, 2.34, 2.72], [-5.37, 4.67, 2.73], [-2.68, 4.67, 2.71], [-6.71, 3.89, 4.92], [-4.02, 3.89, 4.92], [-1.33, 3.89, 4.93], [-5.37, 3.14, 7.11], [-6.71, 5.45, 7.13], [-4.02, 5.45, 7.13], [-4.04, 2.37, 9.31], [-5.36, 4.68, 9.31], [-2.65, 4.67, 9.33], [-6.63, 3.87, 11.5], [-3.99, 3.95, 11.5], [2.69, 3.12, 0.54], [1.36, 5.43, 0.54], [4.02, 5.43, 0.54], [4.04, 2.34, 2.71], [2.7, 4.66, 2.73], [5.38, 4.66, 2.71], [1.36, 3.9, 4.92], [4.04, 3.89, 4.92], [6.73, 3.9, 4.93], [2.7, 3.13, 7.14], [1.36, 5.46, 7.13], [4.04, 5.45, 7.12], [4.05, 2.34, 9.34], [2.69, 4.68, 9.32], [5.39, 4.66, 9.26], [1.41, 3.85, 11.48], [4.04, 4.0, 11.52], [6.67, 3.86, 11.5], [-1.34, 5.45, 0.54], [-2.67, 7.76, 0.54], [-0.01, 7.76, 0.54], [0.01, 4.66, 2.71], [-1.34, 6.99, 2.73], [1.35, 6.99, 2.71], [-2.68, 6.22, 4.92], [0.01, 6.22, 4.92], [2.69, 6.22, 4.93], [-1.33, 5.44, 7.13], [-2.68, 7.76, 7.12], [0.01, 7.78, 7.13], [0.0, 4.67, 9.34], [-1.34, 6.99, 9.32], [1.35, 7.0, 9.3], [-2.57, 6.14, 11.48], [-0.0, 6.3, 11.5], [2.59, 6.18, 11.51], [-2.49, 1.63, 11.2]], "top_of_the_easiest_route_A": [[1.31, 0.84, 20.36], [2.65, 3.04, 20.36], [0.08, 3.1, 20.36], [-1.34, 2.33, 20.96], [-2.72, 3.17, 20.36], [-1.38, 5.37, 20.36], [-3.95, 5.43, 20.36], [-5.37, 4.66, 20.96], [5.34, 3.17, 20.36], [6.68, 5.37, 20.36], [4.11, 5.43, 20.36], [2.69, 4.66, 20.96], [1.31, 5.5, 20.36], [2.65, 7.69, 20.36], [0.08, 7.76, 20.36], [-1.34, 6.98, 20.96], [1.34, 3.87, 23.28], [0.01, 1.55, 23.28], [2.69, 1.56, 23.28], [-2.7, 6.2, 23.28], [-4.02, 3.88, 23.28], [-1.34, 3.89, 23.28], [5.37, 6.2, 23.28], [4.04, 3.88, 23.28], [6.72, 3.89, 23.28], [1.34, 8.53, 23.28], [0.01, 6.2, 23.28], [2.69, 6.22, 23.28], [0.02, 0.11, 13.33], [1.4, 3.82, 13.79], [0.0, 1.72, 13.85], [2.54, 1.53, 13.79], [-1.35, 2.34, 14.85], [1.31, 2.34, 15.05], [-1.34, 0.88, 16.03], [-0.08, 3.06, 16.03], [-2.61, 3.08, 16.03], [0.0, 0.0, 16.91], [-1.34, 2.33, 17.42], [0.02, 1.44, 18.2], [2.77, 1.63, 18.18], [1.25, 3.93, 18.19], [1.34, 2.33, 19.24], [0.0, 0.0, 19.49], [-4.0, 2.34, 13.51], [-2.59, 6.13, 13.79], [-4.0, 4.03, 13.79], [-1.48, 3.85, 13.9], [-5.39, 4.67, 14.78], [-2.67, 4.66, 15.07], [-5.36, 3.2, 15.94], [-4.12, 5.4, 15.96], [-6.63, 5.38, 15.98], [-4.04, 2.33, 16.92], [-5.38, 4.67, 17.39], [-4.02, 3.78, 18.19], [-1.26, 3.96, 18.2], [-2.79, 6.25, 18.18], [-2.69, 4.66, 19.24], [-4.03, 2.33, 19.5], [4.03, 2.32, 13.45], [5.43, 6.13, 13.95], [4.06, 3.99, 13.81], [6.64, 3.89, 13.78], [2.67, 4.66, 14.78], [5.38, 4.68, 15.07], [2.68, 3.2, 15.96], [3.92, 5.38, 16.0], [1.42, 5.39, 15.97], [4.03, 2.34, 16.91], [2.69, 4.66, 17.39], [4.05, 3.78, 18.18], [6.8, 3.94, 18.19], [5.27, 6.25, 18.2], [5.38, 4.66, 19.24], [4.03, 2.33, 19.49], [-0.07, 4.62, 13.35], [1.41, 8.48, 13.78], [0.03, 6.3, 13.78], [2.58, 6.19, 13.8], [-1.33, 7.01, 14.76], [1.33, 6.99, 15.02], [-1.34, 5.56, 15.99], [-0.08, 7.72, 15.96], [-2.6, 7.72, 15.96], [0.0, 4.67, 16.91], [-1.34, 6.98, 17.38], [0.02, 6.11, 18.18], [2.77, 6.28, 18.19], [1.24, 8.57, 18.18], [1.34, 6.98, 19.24], [0.0, 4.66, 19.49], [-1.34, 0.78, 0.54], [-2.68, 3.09, 0.54], [-0.01, 3.09, 0.54], [0.0, -0.01, 2.71], [-1.34, 2.32, 2.73], [1.35, 2.32, 2.71], [-2.68, 1.53, 4.91], [0.01, 1.53, 4.92], [2.7, 1.53, 4.93], [-1.33, 0.74, 7.09], [-2.69, 3.09, 7.1], [0.02, 3.09, 7.09], [0.03, -0.01, 9.32], [-1.32, 2.32, 9.17], [1.32, 2.31, 9.34], [-0.84, 2.71, 11.58], [2.59, 1.49, 11.49], [-5.37, 3.11, 0.54], [-6.71, 5.42, 0.54], [-4.04, 5.42, 0.54], [-4.03, 2.32, 2.71], [-5.37, 4.65, 2.72], [-2.68, 4.64, 2.71], [-6.72, 3.86, 4.91], [-4.03, 3.86, 4.91], [-1.34, 3.86, 4.92], [-5.38, 3.1, 7.11], [-6.71, 5.42, 7.13], [-4.03, 5.41, 7.12], [-4.04, 2.34, 9.3], [-5.37, 4.65, 9.32], [-2.66, 4.63, 9.31], [-6.6, 3.84, 11.48], [-3.93, 3.95, 11.51], [2.69, 3.11, 0.54], [1.36, 5.42, 0.54], [4.02, 5.42, 0.54], [4.03, 2.32, 2.71], [2.69, 4.64, 2.73], [5.38, 4.64, 2.71], [1.35, 3.86, 4.92], [4.03, 3.86, 4.93], [6.72, 3.86, 4.91], [2.7, 3.08, 7.14], [1.35, 5.41, 7.14], [4.04, 5.41, 7.11], [4.04, 2.29, 9.33], [2.69, 4.63, 9.31], [5.41, 4.6, 9.22], [1.45, 3.84, 11.5], [4.05, 3.89, 11.51], [6.71, 3.87, 11.48], [-1.34, 5.44, 0.54], [-2.68, 7.74, 0.54], [-0.01, 7.75, 0.54], [0.01, 4.64, 2.71], [-1.34, 6.97, 2.72], [1.35, 6.97, 2.71], [-2.68, 6.18, 4.91], [0.0, 6.19, 4.93], [2.69, 6.19, 4.92], [-1.33, 5.4, 7.13], [-2.68, 7.71, 7.1], [0.0, 7.73, 7.12], [-0.01, 4.61, 9.38], [-1.33, 6.95, 9.31], [1.34, 6.96, 9.29], [-2.57, 6.14, 11.5], [0.01, 6.29, 11.49], [2.64, 6.15, 11.53], [-2.78, 1.39, 11.18]]}, "run_times": ["search for forms and paths on the learned potential PET-MAD, 11 runs (107 to 164 atoms): 2 to 1,210 s each on 8 vCPUs (AMD EPYC, Intel Xeon).", "search for forms and paths on the learned potential PET-MAD, 2 runs (163 to 165 atoms): 940 to 7,682 s each on 16 vCPUs (AMD EPYC, Intel Xeon).", "force constants on the learned potential PET-MAD, from which DFT's optimiser starts, 6 runs (163 to 164 atoms): 76 to 169 s each on 8 vCPUs (AMD EPYC, Intel Xeon).", "r²SCAN relaxations of forms, paths and saddles in the DFT code, 7 runs (163 to 164 atoms): 17 to 81 s each on one H100.", "r²SCAN single point, with a search for lower electronic states, in the DFT code, 15 runs (107 to 164 atoms): 41 to 116 s each on one H100.", "PBEsol stresses of the perfect crystal, for its lattice, in the DFT code (1 atoms): 6 s on 16 vCPUs (AMD EPYC).", "PBEsol single point, with a search for lower electronic states, in the DFT code, 8 runs (107 to 164 atoms): 22 to 33 s each on one H100.", "RPBE stresses of the perfect crystal, for its lattice, in the DFT code (1 atoms): 5 s on 16 vCPUs (AMD EPYC).", "RPBE single point, with a search for lower electronic states, in the DFT code, 8 runs (107 to 164 atoms): 24 to 38 s each on one H100.", "r²SCAN single point, with a search for lower electronic states, in the DFT code, 2 runs (108 to 164 atoms): 37 to 96 s each on one H200.", "PBEsol single point, with a search for lower electronic states, in the DFT code (164 atoms): 34 s on one H200.", "RPBE single point, with a search for lower electronic states, in the DFT code (164 atoms): 40 s on one H200.", "r²SCAN relaxations of forms, paths and saddles in the DFT code, 4 runs (107 to 108 atoms): 335 to 1,101 s each on 8 vCPUs (AMD EPYC 9755)."]}